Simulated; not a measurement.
{"material": "Pnma Sb₂Se₃(100) on R-3m Ba₃As₂O₈(01-12)", "family": "junctions of semiconductors and insulators", "design": {"substrate": "Ba3As2O8", "film": "Sb2Se3", "fit": 1}, "method": "One abrupt interface between two stoichiometric slabs in vacuum, at 0 K, with the film strained to the substrate. Each crystal was relaxed beforehand in r²SCAN+rVV10 in VASP. The learned potential PET-MAD ranked its faces and endings, and with D3 chose the arrangement, and but for a ferromagnet set the film's thinning and inner displacements and each slab's far face, which DFT holds as they are. r²SCAN+rVV10 in our DFT code (PAW, 480 eV, dipole correction) relaxed up to 6 Å on each side of the interface, and the same atoms of each slab alone, for up to three pairs of endings. The values are those of the pair with the highest work of separation less what its two cuts cost in the potential. Band edges are those of the unstrained bulk crystals in HSE06, plus any spin–orbit shift from r²SCAN in VASP, lined up by the atoms' potentials in each slab's middle, and followed to the interface along any field there.", "check_against_measurements": {"summary": "The valence offsets were compared with published measurements on 103 pairs, whatever face was measured, and the conduction offsets on 40, many of them derived from measured gaps. They were 0.91 and 0.93 eV off (root mean square). Half of the valence offsets were within 0.38 eV, but 19 missed by over 1 eV, and the worst by 3.9 eV. Sorted afterwards, those with a face that is said to be made neutral by a partly filled plane, or with a warning of a field, did no better than predicting no change, and those with a gap of over 6 eV were about 1.2 eV off. The work and the dipole are unchecked. About a fifth of the library was added after this comparison: most of its magnets, ordered alloys and semimetals, every crystal of over 24 atoms, and those with Pr, Nd or a noble gas.", "properties": {"valence offset": {"bar": "missed, with a mean error in a change of 0.92 eV, against a bar of 0.35 and 1.76 for predicting no change", "least_change_taken_as_resolved": "0.95 eV"}, "conduction offset": {"bar": "missed, with a mean error in a change of 0.70 eV, against a bar of 0.35 and 1.42 for predicting no change", "least_change_taken_as_resolved": "0.95 eV"}}}, "known_limit": "Our DFT code often warns that a k-mesh, which is shifted off Γ, lacks the crystal's symmetry. For 107 bulk crystals with that warning, the HSE06 gaps were within 0.1 eV of VASP's. Its effect on the slabs is untested.", "warnings": ["Nothing tests whether the two crystals would react, or whether this interface could be grown. Other faces, endings or oxygen contents can give very different values."], "substrate": {"formula": "Ba3As2O8", "space_group": "R-3m", "lattice_lengths_A": [5.752, 5.752, 21.204], "face": "(01-12)", "cells_in_the_ending": 1, "outer_planes_before_relaxing": "BaO, O at 0.5 Å, As at 1.2 Å, BaO₄ at 2.0 Å", "hse06_gap_eV": 6.27, "spin_orbit_coupling_included": true, "bare_ionisation_energy_eV": 6.98, "bare_electron_affinity_eV": 0.71}, "film": {"formula": "Sb2Se3", "space_group": "Pnma", "lattice_lengths_A": [11.993, 3.991, 11.636], "face": "(100)", "cells_in_the_ending": 1, "outer_planes_before_relaxing": "Se, SbSe at 0.9 Å, SbSe at 2.0 Å, SbSe at 3.0 Å", "hse06_gap_eV": 1.34, "spin_orbit_coupling_included": true, "bare_ionisation_energy_eV": 5.45, "bare_electron_affinity_eV": 4.11}, "fit": "2 cells of Sb₂Se₃(100) on 2 of Ba₃As₂O₈(01-12), with [010] along [01-1-1], in 89.8 Å² and 184 atoms; the film is strained by −1.1% and −2.2% in the plane and +1.9% along its normal", "values": {"valence_offset_eV": 2.59, "conduction_offset_eV": -2.33, "work_of_separation_J_per_m2": 0.38, "shortest_distance_across_A": 2.3, "interface_dipole_eV": 1.06, "alignment": "straddling (type I), with the lower conduction edge in Sb₂Se₃ and the higher valence edge in Sb₂Se₃"}, "standard_errors": {}, "definitions": {"valence_offset_eV": "The film's valence edge less the substrate's.", "conduction_offset_eV": "The film's conduction edge less the substrate's.", "work_of_separation_J_per_m2": "The energy to part the interface into two relaxed slabs, with the film still strained.", "shortest_distance_across_A": "The shortest distance between an atom of the substrate and one of the film.", "interface_dipole_eV": "How far joining raises the film's levels against the substrate's, from where a common vacuum level puts them."}, "search": ["the learned potential PET-MAD, with D3's dispersion, relaxed 32 placings, and has a work of separation of 0.42 J/m² for this one", "Ba₃As₂O₈ ends, before relaxing and in one cell of its face, in BaO, O at 0.5 Å, As at 1.2 Å, BaO₄ at 2.0 Å", "Sb₂Se₃ ends, before relaxing and in one cell of its face, in Se, SbSe at 0.9 Å, SbSe at 2.0 Å, SbSe at 3.0 Å"], "other_endings": [], "bonding": "shortest distance across 2.30 Å (Sb–O, the film's atom first); contacts within 1.17 times their covalent radii and 0.7 Å of both atoms' shortest: Sb–O 1.1 per nm² at 2.30 Å, Se–Ba 4.5 per nm² at 3.19–3.87 Å", "structure": {"cell_A": [[0.0, 7.809, 0.0], [-11.504, 0.0, 0.0], [0.0, 0.0, 56.0]], "symbols": "O Ba O As O O Ba O O As O Ba O O Ba O As O O Ba O O As O Ba O O Ba O As O O Ba O O As O Ba O O Ba O As O O Ba O O As O Ba O O Ba O As O O Ba O O As O Ba O O Ba O As O O Ba O O As O Ba O O Ba O As O O Ba O O As O Ba O O Ba O As O O Ba O O As O Ba O Se Sb Se Se Sb Sb Se Se Sb Se Se Sb Se Se Sb Sb Se Se Sb Se Se Sb Se Se Sb Sb Se Se Sb Se Se Sb Se Se Sb Sb Se Se Sb Se Se Sb Se Se Sb Sb Se Se Sb Se Se Sb Se Se Sb Sb Se Se Sb Se Se Sb Se Se Sb Sb Se Se Sb Se Se Sb Se Se Sb Sb Se Se Sb Se", "substrate_atoms": 104, "positions_from_the_learned_potential_A": [[-5.76, 6.04, 6.51], [-2.88, 5.35, 7.03], [-5.76, 1.01, 7.29], [-5.76, 7.21, 7.73], [-4.3, 3.78, 8.6], [-1.45, 3.78, 8.6], [-2.87, 1.48, 8.75], [-1.41, 6.94, 8.71], [-4.35, 6.94, 8.71], [-5.75, 3.59, 9.46], [-11.5, 2.08, 10.24], [-2.87, 5.32, 10.58], [-5.75, 4.79, 10.68], [-2.88, 0.26, 11.13], [-5.75, 7.52, 11.26], [-2.88, 2.97, 11.62], [-2.88, 1.45, 12.34], [-1.49, 5.88, 13.04], [-4.26, 5.88, 13.04], [-5.75, 3.57, 13.18], [-4.26, 1.27, 13.31], [-1.49, 1.27, 13.31], [-2.88, 5.69, 14.02], [-2.88, 4.16, 14.74], [-5.75, 7.44, 15.03], [-2.88, 6.9, 15.22], [-5.75, 2.36, 15.64], [-2.88, 1.83, 15.83], [-5.75, 5.1, 16.13], [-5.75, 3.57, 16.85], [-4.36, 0.19, 17.55], [-1.39, 0.19, 17.55], [-2.88, 5.69, 17.69], [-1.39, 3.39, 17.82], [-4.36, 3.39, 17.82], [-5.75, 0.0, 18.52], [-11.45, 6.3, 19.27], [-2.86, 1.78, 19.56], [-5.79, 1.19, 19.76], [-2.92, 4.47, 20.15], [-5.78, 3.97, 20.3], [-2.75, 7.2, 20.5], [-2.84, 5.72, 21.31], [-1.35, 2.39, 22.05], [-4.13, 2.07, 22.2], [-5.9, 7.77, 22.17], [-4.28, 5.61, 22.2], [-1.43, 5.47, 22.21], [-2.65, 1.91, 23.07], [-2.3, 0.35, 23.55], [-0.29, 4.13, 24.06], [-2.71, 3.08, 24.3], [-0.0, 6.04, 6.51], [-8.63, 5.35, 7.03], [-0.01, 1.01, 7.29], [-0.0, 7.21, 7.73], [-10.06, 3.78, 8.6], [-7.2, 3.78, 8.6], [-8.63, 1.48, 8.75], [-7.16, 6.94, 8.71], [-10.1, 6.94, 8.71], [-0.0, 3.59, 9.46], [-5.75, 2.08, 10.24], [-8.63, 5.32, 10.58], [-0.0, 4.79, 10.68], [-8.63, 0.26, 11.13], [-11.5, 7.52, 11.26], [-8.63, 2.97, 11.62], [-8.63, 1.45, 12.34], [-7.24, 5.88, 13.04], [-10.02, 5.88, 13.04], [-11.5, 3.57, 13.18], [-10.02, 1.27, 13.31], [-7.24, 1.27, 13.31], [-8.63, 5.69, 14.02], [-8.63, 4.16, 14.74], [-11.5, 7.44, 15.03], [-8.63, 6.9, 15.22], [-11.5, 2.36, 15.64], [-8.63, 1.83, 15.83], [-11.5, 5.1, 16.13], [-11.5, 3.57, 16.85], [-10.12, 0.19, 17.55], [-7.14, 0.19, 17.55], [-8.63, 5.69, 17.69], [-7.14, 3.39, 17.82], [-10.12, 3.39, 17.82], [-11.5, 0.0, 18.52], [-5.76, 6.29, 19.25], [-8.65, 1.71, 19.55], [-11.49, 1.21, 19.71], [-8.6, 4.5, 20.2], [-11.45, 3.94, 20.33], [-8.55, 7.22, 20.84], [-8.61, 5.64, 21.48], [-7.2, 2.39, 22.55], [-9.88, 2.14, 21.96], [-11.5, 7.76, 22.06], [-10.07, 5.43, 22.32], [-7.16, 5.41, 22.34], [-8.74, 2.14, 23.21], [-8.7, 0.56, 23.93], [-5.26, 3.94, 23.88], [-9.33, 3.19, 24.4], [-1.14, 0.51, 49.49], [-2.83, 2.46, 48.58], [-9.57, 2.46, 48.65], [-4.92, 0.5, 47.4], [-10.84, 0.51, 47.38], [-7.09, 2.46, 46.42], [-1.84, 2.46, 46.2], [-8.59, 0.51, 45.29], [-3.77, 0.51, 45.08], [-5.6, 2.46, 44.23], [-11.36, 0.5, 43.23], [-9.55, 2.46, 42.44], [-2.8, 2.47, 42.26], [-7.6, 0.49, 41.3], [-1.41, 0.52, 41.05], [-5.32, 2.46, 40.3], [-10.62, 2.47, 40.06], [-3.93, 0.5, 39.1], [-8.67, 0.51, 38.92], [-6.86, 2.48, 38.11], [-1.1, 0.51, 37.14], [-2.9, 2.45, 36.33], [-9.69, 2.47, 36.14], [-4.86, 0.51, 35.19], [-11.07, 0.52, 34.93], [-7.14, 2.46, 34.2], [-1.86, 2.46, 33.94], [-8.53, 0.51, 33.0], [-3.8, 0.52, 32.81], [-5.6, 2.46, 32.0], [-11.25, 0.55, 31.01], [-9.46, 2.43, 30.13], [-2.75, 2.44, 30.13], [-7.69, 0.46, 28.92], [-1.32, 0.48, 28.88], [-4.85, 2.46, 28.38], [-10.56, 2.48, 27.72], [-3.8, 0.62, 26.81], [-8.57, 0.41, 26.15], [-6.83, 2.36, 26.16], [-1.14, 4.41, 49.49], [-2.83, 6.37, 48.58], [-9.57, 6.36, 48.65], [-4.92, 4.41, 47.4], [-10.84, 4.41, 47.38], [-7.09, 6.36, 46.42], [-1.84, 6.36, 46.2], [-8.59, 4.41, 45.29], [-3.77, 4.41, 45.08], [-5.6, 6.37, 44.23], [-11.36, 4.4, 43.23], [-9.55, 6.36, 42.44], [-2.8, 6.38, 42.26], [-7.6, 4.4, 41.3], [-1.41, 4.43, 41.05], [-5.32, 6.36, 40.3], [-10.62, 6.38, 40.06], [-3.93, 4.4, 39.1], [-8.67, 4.41, 38.92], [-6.86, 6.38, 38.11], [-1.1, 4.42, 37.14], [-2.9, 6.36, 36.33], [-9.69, 6.37, 36.14], [-4.86, 4.42, 35.19], [-11.07, 4.42, 34.93], [-7.14, 6.36, 34.2], [-1.86, 6.36, 33.94], [-8.53, 4.41, 33.0], [-3.8, 4.43, 32.81], [-5.6, 6.37, 32.0], [-11.25, 4.37, 31.08], [-9.33, 6.43, 30.06], [-2.75, 6.39, 30.03], [-7.53, 4.47, 29.06], [-1.17, 4.48, 28.93], [-5.21, 6.48, 28.01], [-10.79, 6.34, 27.85], [-3.87, 4.44, 26.9], [-8.63, 4.23, 26.69], [-6.68, 6.4, 25.72]], "relaxed_positions_A": [[-5.76, 6.04, 6.51], [-2.88, 5.35, 7.03], [-5.76, 1.01, 7.29], [-5.76, 7.21, 7.73], [-4.3, 3.78, 8.6], [-1.45, 3.78, 8.6], [-2.87, 1.48, 8.75], [-1.41, 6.94, 8.71], [-4.35, 6.94, 8.71], [-5.75, 3.59, 9.46], [-11.5, 2.08, 10.24], [-2.87, 5.32, 10.58], [-5.75, 4.79, 10.68], [-2.88, 0.26, 11.13], [-5.75, 7.52, 11.26], [-2.88, 2.97, 11.62], [-2.88, 1.45, 12.34], [-1.49, 5.88, 13.04], [-4.26, 5.88, 13.04], [-5.75, 3.57, 13.18], [-4.26, 1.27, 13.31], [-1.49, 1.27, 13.31], [-2.88, 5.69, 14.02], [-2.88, 4.16, 14.74], [-5.75, 7.44, 15.03], [-2.88, 6.9, 15.22], [-5.75, 2.36, 15.64], [-2.88, 1.83, 15.83], [-5.75, 5.1, 16.13], [-5.75, 3.57, 16.85], [-4.36, 0.19, 17.55], [-1.39, 0.19, 17.55], [-2.88, 5.69, 17.69], [-1.39, 3.39, 17.82], [-4.36, 3.39, 17.82], [-5.75, 0.0, 18.52], [-11.45, 6.3, 19.26], [-2.87, 1.77, 19.57], [-5.78, 1.18, 19.76], [-2.92, 4.46, 20.15], [-5.78, 3.96, 20.31], [-2.73, 7.18, 20.47], [-2.84, 5.72, 21.29], [-1.37, 2.38, 22.04], [-4.14, 2.08, 22.18], [-5.92, 7.78, 22.2], [-4.28, 5.62, 22.17], [-1.43, 5.47, 22.21], [-2.67, 1.9, 23.06], [-2.35, 0.33, 23.51], [-0.27, 4.1, 24.05], [-2.72, 3.06, 24.3], [-0.0, 6.04, 6.51], [-8.63, 5.35, 7.03], [-0.01, 1.01, 7.29], [-0.0, 7.21, 7.73], [-10.06, 3.78, 8.6], [-7.2, 3.78, 8.6], [-8.63, 1.48, 8.75], [-7.16, 6.94, 8.71], [-10.1, 6.94, 8.71], [-0.0, 3.59, 9.46], [-5.75, 2.08, 10.24], [-8.63, 5.32, 10.58], [-0.0, 4.79, 10.68], [-8.63, 0.26, 11.13], [-11.5, 7.52, 11.26], [-8.63, 2.97, 11.62], [-8.63, 1.45, 12.34], [-7.24, 5.88, 13.04], [-10.02, 5.88, 13.04], [-11.5, 3.57, 13.18], [-10.02, 1.27, 13.31], [-7.24, 1.27, 13.31], [-8.63, 5.69, 14.02], [-8.63, 4.16, 14.74], [-11.5, 7.44, 15.03], [-8.63, 6.9, 15.22], [-11.5, 2.36, 15.64], [-8.63, 1.83, 15.83], [-11.5, 5.1, 16.13], [-11.5, 3.57, 16.85], [-10.12, 0.19, 17.55], [-7.14, 0.19, 17.55], [-8.63, 5.69, 17.69], [-7.14, 3.39, 17.82], [-10.12, 3.39, 17.82], [-11.5, 0.0, 18.52], [-5.76, 6.28, 19.22], [-8.65, 1.71, 19.56], [-11.49, 1.21, 19.71], [-8.59, 4.49, 20.2], [-11.46, 3.93, 20.33], [-8.56, 7.21, 20.81], [-8.61, 5.64, 21.47], [-7.21, 2.4, 22.5], [-9.9, 2.14, 21.95], [-11.5, 7.75, 22.05], [-10.06, 5.43, 22.31], [-7.17, 5.41, 22.33], [-8.74, 2.13, 23.19], [-8.68, 0.56, 23.88], [-5.27, 3.96, 23.86], [-9.33, 3.18, 24.37], [-1.18, 0.5, 49.46], [-2.87, 2.45, 48.55], [-9.61, 2.45, 48.62], [-4.96, 0.49, 47.37], [-10.88, 0.5, 47.35], [-7.13, 2.45, 46.39], [-1.88, 2.45, 46.17], [-8.63, 0.5, 45.26], [-3.81, 0.5, 45.05], [-5.64, 2.45, 44.2], [-11.4, 0.49, 43.2], [-9.59, 2.45, 42.41], [-2.83, 2.46, 42.23], [-7.64, 0.48, 41.27], [-1.45, 0.51, 41.02], [-5.36, 2.45, 40.27], [-10.66, 2.46, 40.03], [-3.97, 0.49, 39.07], [-8.71, 0.5, 38.89], [-6.9, 2.47, 38.08], [-1.14, 0.5, 37.11], [-2.94, 2.44, 36.3], [-9.73, 2.46, 36.11], [-4.9, 0.5, 35.16], [-11.11, 0.51, 34.9], [-7.17, 2.45, 34.17], [-1.9, 2.45, 33.91], [-8.57, 0.5, 32.97], [-3.84, 0.52, 32.78], [-5.64, 2.45, 31.97], [-11.29, 0.55, 31.01], [-9.47, 2.43, 30.15], [-2.77, 2.44, 30.11], [-7.74, 0.46, 28.89], [-1.32, 0.49, 28.88], [-4.87, 2.46, 28.34], [-10.56, 2.49, 27.73], [-3.8, 0.61, 26.78], [-8.58, 0.4, 26.17], [-6.84, 2.35, 26.12], [-1.18, 4.4, 49.46], [-2.87, 6.36, 48.55], [-9.61, 6.35, 48.62], [-4.96, 4.4, 47.37], [-10.88, 4.4, 47.35], [-7.13, 6.36, 46.39], [-1.88, 6.35, 46.17], [-8.63, 4.4, 45.26], [-3.81, 4.4, 45.05], [-5.64, 6.36, 44.2], [-11.4, 4.39, 43.2], [-9.59, 6.35, 42.41], [-2.83, 6.37, 42.23], [-7.64, 4.39, 41.27], [-1.45, 4.42, 41.02], [-5.36, 6.35, 40.27], [-10.66, 6.37, 40.03], [-3.97, 4.39, 39.07], [-8.71, 4.4, 38.89], [-6.9, 6.37, 38.08], [-1.14, 4.41, 37.11], [-2.94, 6.35, 36.3], [-9.73, 6.36, 36.11], [-4.9, 4.41, 35.16], [-11.11, 4.41, 34.9], [-7.17, 6.35, 34.17], [-1.9, 6.35, 33.91], [-8.57, 4.4, 32.97], [-3.84, 4.42, 32.78], [-5.64, 6.36, 31.97], [-11.29, 4.37, 31.07], [-9.34, 6.42, 30.09], [-2.76, 6.39, 30.0], [-7.56, 4.46, 29.06], [-1.19, 4.46, 28.92], [-5.18, 6.48, 28.01], [-10.79, 6.34, 27.87], [-3.87, 4.45, 26.88], [-8.62, 4.23, 26.7], [-6.68, 6.39, 25.73]], "largest_force_eV_per_A": 0.02}, "run_times": ["structure search with the learned potential PET-MAD and D3 (184 atoms): 481 s on 16 vCPUs (AMD EPYC).", "r²SCAN+rVV10 potentials and edges of a bulk crystal in our DFT code, 2 runs (13 to 20 atoms): 8 to 27 s each on 16 vCPUs (AMD EPYC).", "HSE06 band edges of a bulk crystal in our DFT code, 2 runs (13 to 20 atoms): 15 to 43 s each on 16 vCPUs (AMD EPYC).", "r²SCAN+rVV10 relaxation of a slab in our DFT code, 3 runs (80 to 184 atoms): 67 to 754 s each on 16 vCPUs (AMD EPYC).", "r²SCAN+rVV10 single point of a slab in our DFT code, 3 runs (80 to 184 atoms): 79 to 356 s each on 16 vCPUs (AMD EPYC, Intel Xeon)."]}